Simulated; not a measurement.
{"property": "segregation of a dopant, solute or vacancy to a planar fault", "host": "AlN", "host_structure": "wurtzite", "fault": "prismatic stacking fault on (1 1 -2 0), with a shift of 1/2[1 -1 0 1]", "guest": "Sn on a site of N, at a charge of −1", "series": ["Guests on sites of N at the prismatic stacking fault on (1 1 -2 0), with a shift of 1/2[1 -1 0 1] in wurtzite AlN"], "definition": "A segregation energy is that of the cell with the guest at a site, less that with it at the reference, 11.8 Å from the fault's middle. A negative one means that the fault binds the guest. The cell has a uniform background of opposite charge, and no free carriers. The record is for this charge alone, which needn't be the stable one.", "method": "r²SCAN, with plane waves and PAW, in a fixed periodic cell of 240 sites, in which the faults lie 23 Å apart and the guest 10.0 Å from its images. The learned potential PET-MAD, which knows no charge, relaxed 24 starts, with the guest or its neighbours pushed off each site. r²SCAN relaxed every atom, from each ideal site and from a form off it, shaken and without symmetry. The plane waves faded out smoothly about a cutoff of 510 eV, with Gaussian smearing of 0.01 eV, and energies are taken to zero width. The k-mesh was 2×2×1, shifted off Γ. The DFT code's search for lower electronic states ran on each final structure, and included magnetic ones. HSE06 and PBEsol repeated the main sites as single points on r²SCAN's structures, at 480 and 480 eV. The structures were scaled by 1.002 for PBEsol, which brings the pure host to that functional's own volume. There is no spin–orbit coupling, and no vibration or temperature. Neighbours are listed out to 2.30 Å, or to 1.22 times the nearest one's distance if that is more.", "known_errors": "No segregation energy has been checked against a measurement. Wider or longer cells moved ten guests' energies by 0.003 eV (3%) on average, and at most by 0.019. A search with about three times the starts, and harder shakes, changed one of 32 cases drawn at random by over 0.01 eV: an interstitial H, by 0.08. None of those guests had a lone pair.", "segregation_energy_on_the_site_nearest_the_fault's_middle_eV": {"r2SCAN": -1.973, "HSE06": -1.911, "PBEsol": -1.915}, "agreement": "The methods agree on the sign. They span 0.062, or 3% of their mean size.", "sites": [{"height_ang": -0.9, "segregation_energy_eV": {"r2SCAN": -1.973, "HSE06": -1.911, "PBEsol": -1.915}, "r2SCAN": {"without_the_guest": {"neighbours_ang": "1 Al at 1.845, 2 Al at 1.898, 1 Al at 1.947", "bader_charge_e": -2.49}, "neighbours_ang": "1 Al at 2.340, 1 Al at 2.364, 1 Al at 2.457, 2 Al at 2.686", "move_off_the_site_ang": 0.87, "bader_charge_e": -2.64, "gap_on_a_mesh_that_misses_the_band_edges_eV": 2.69}}, {"height_ang": -2.43, "segregation_energy_eV": {"r2SCAN": 0.111, "HSE06": 0.133, "PBEsol": 0.119}, "r2SCAN": {"without_the_guest": {"neighbours_ang": "1 Al at 1.863, 1 Al at 1.879, 2 Al at 1.892", "bader_charge_e": -2.51}, "neighbours_ang": "1 Al at 2.291, 1 Al at 2.335, 1 Al at 2.351, 1 Al at 2.363", "move_off_the_site_ang": 0.15, "bader_charge_e": -2.68, "gap_on_a_mesh_that_misses_the_band_edges_eV": 2.61}}, {"height_ang": -3.98, "segregation_energy_eV": {"r2SCAN": -0.013}, "r2SCAN": {"without_the_guest": {"neighbours_ang": "2 Al at 1.886, 2 Al at 1.898", "bader_charge_e": -2.5}, "neighbours_ang": "2 Al at 2.332, 1 Al at 2.339, 1 Al at 2.375", "move_off_the_site_ang": 0.09, "bader_charge_e": -2.7, "gap_on_a_mesh_that_misses_the_band_edges_eV": 2.55}}, {"height_ang": -5.53, "segregation_energy_eV": {"r2SCAN": -0.034}, "r2SCAN": {"without_the_guest": {"neighbours_ang": "3 Al at 1.889, 1 Al at 1.900", "bader_charge_e": -2.5}, "neighbours_ang": "3 Al at 2.333, 1 Al at 2.376", "move_off_the_site_ang": 0.1, "bader_charge_e": -2.7, "gap_on_a_mesh_that_misses_the_band_edges_eV": 2.52}}, {"height_ang": -10.19, "segregation_energy_eV": {"r2SCAN": 0.002}, "r2SCAN": {"without_the_guest": {"neighbours_ang": "3 Al at 1.888, 1 Al at 1.900", "bader_charge_e": -2.5}, "neighbours_ang": "3 Al at 2.331, 1 Al at 2.375", "move_off_the_site_ang": 0.1, "bader_charge_e": -2.7, "gap_on_a_mesh_that_misses_the_band_edges_eV": 2.4}}, {"height_ang": 11.75, "role": "the reference", "stands_at_eV": 0.0, "r2SCAN": {"without_the_guest": {"neighbours_ang": "3 Al at 1.888, 1 Al at 1.900", "bader_charge_e": -2.5}, "neighbours_ang": "3 Al at 2.331, 1 Al at 2.375", "move_off_the_site_ang": 0.1, "bader_charge_e": -2.7, "gap_on_a_mesh_that_misses_the_band_edges_eV": 2.4}}], "clean_fault_r2SCAN": {"energy_mJ_per_m2": 1136, "expansion_along_the_normal_ang": 0.19, "volume_for_each_site_ang3": 10.49}, "perfect_crystal_r2SCAN": {"space_group": "P6_3mc (186)", "unstrained_cell_to_which_the_indices_refer": {"a_ang": 3.107, "b_ang": 3.107, "c_ang": 4.979, "alpha": 90.0, "beta": 90.0, "gamma": 120.0}, "bulk_modulus_at_fixed_shape_and_sites_GPa": 211, "unstrained_gap_eV": 4.91}, "structures_r2SCAN": {"about": "The atoms are those nearest the guest, in Å from it, with z along the fault's normal.", "cell_ang": [[9.958, 0.0, 0.0], [0.0, 10.763, 0.0], [-2.489, 0.0, 23.493]], "at_a_height_of_-0.9_ang": ["Sn 0.000 0.000 0.000", "Al -0.827 -1.077 1.906", "Al -0.777 0.251 -2.219", "Al 2.300 -0.804 -0.312", "Al -0.641 -2.587 -0.312", "Al -0.612 2.593 -0.359", "N -0.042 2.005 -2.120", "Al -2.969 -0.826 -0.312", "N -0.047 2.736 1.537", "N -0.047 -2.808 1.517", "Al 1.837 1.800 -1.908", "N 2.638 -0.901 1.587", "N -0.047 -0.014 3.217", "N 2.604 0.059 -1.970", "N -2.695 -0.943 1.635", "N -2.653 0.080 -2.001"], "at_the_reference": ["Sn 0.000 0.000 0.000", "Al -0.826 1.075 1.896", "Al -0.826 1.075 -1.896", "Al -0.821 -2.184 0.000", "Al 2.375 -0.005 0.000", "Al -2.947 -0.006 0.000", "N 2.601 0.937 1.647", "N 2.601 0.937 -1.647", "N 2.599 -1.900 0.000", "N -0.091 2.799 1.677", "N -0.091 2.799 -1.677", "N -0.090 -2.843 1.614", "N -0.090 -2.843 -1.614", "N -0.090 0.025 3.283", "N -0.090 0.025 -3.283", "N -2.711 0.952 1.677", "N -2.711 0.952 -1.678", "N -2.709 -1.934 0.000"]}, "run_times": ["r²SCAN relaxation of the perfect crystal, in the DFT code (4 atoms): 10 s on 8 vCPUs (AMD EPYC).", "a search of a boundary's structures on the learned potential PET-MAD (60 atoms): 63 s on 16 vCPUs (AMD EPYC).", "r²SCAN relaxation of a fault, with single points of it and of the perfect crystal, in the DFT code (60 atoms): 410 s on 16 vCPUs (AMD EPYC).", "a search of a guest's sites and forms on the learned potential PET-MAD (240 atoms): 388 s on 16 vCPUs (AMD EPYC).", "r²SCAN runs of the wide cell without a guest, in the DFT code, 2 runs (240 atoms): 15 to 88 s each on 16 vCPUs (AMD EPYC, Intel Xeon).", "r²SCAN relaxation and single point of a guest at one site, in the DFT code, 12 runs (240 atoms): 197 to 503 s each on 16 vCPUs (AMD EPYC, Intel Xeon).", "HSE06 single points on r²SCAN's structures, in the DFT code (240 atoms): 1,525 s on 32 vCPUs (AMD EPYC 9755).", "PBEsol search for the perfect crystal's volume, in the DFT code (4 atoms): 4 s on 8 vCPUs (AMD EPYC).", "PBEsol single points on r²SCAN's structures, in the DFT code, 3 runs (240 atoms): 85 to 115 s each on 16 vCPUs (AMD EPYC, AMD EPYC 9R45, Intel Xeon)."]}